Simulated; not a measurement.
{"series": "Competing phases: rock-salt MO with 1 Zn for M in 16 formula units, stress-free", "what_changes": "M", "about": "These values are gathered from the members' own records, and the series may have further members that aren't given here. A pair of members is compared in the methods that have both. The methods disagree on it if two put it in opposite orders, each by more than any stated margin, and it's otherwise too close to tell if one is within that margin. Signs are counted likewise. A percentage is null where the mean size is within the margin. Agreement between methods doesn't show that they're right.", "quantities": [{"quantity": "the wurtzite phase's energy over the rock-salt one's, in meV per formula unit", "methods_and_checks": ["DFT in VASP at 0 K, in small ordered cells, from structures that the learned potential PET-MAD proposed. Each functional has its own relaxations, but for HSE06, which is on the r²SCAN+rVV10 structures. Of the checks against measurements that bear on such cells, r²SCAN+rVV10 passed 1 and missed none, as the members' records say. A doped cell is one arrangement in one shape of cell, either of which can decide the sign of a change."], "members": [{"member": "Ca", "r²SCAN+rVV10": 218.7, "PBEsol": 157.7, "LDA": 198.1, "HSE06": 134.8}, {"member": "Mg", "r²SCAN+rVV10": 144.0, "PBEsol": 119.7, "LDA": 148.3, "HSE06": 89.9}], "agreement": {"margin": 1.5, "all methods": {"on_each_member's_sign": {"agree": 2, "disagree": 0}, "on_each_pair's_order": {"agree": 1, "disagree": 0}}, "PBEsol against r²SCAN+rVV10": {"on_each_member's_sign": {"agree": 2, "disagree": 0}, "on_each_pair's_order": {"agree": 1, "disagree": 0}, "mean_difference": -42.6, "mean_absolute_difference_as_percent_of_the_mean_size": 23.5, "mean_absolute_difference_in_changes_between_members_as_percent_of_their_mean_size": 49.1}, "LDA against r²SCAN+rVV10": {"on_each_member's_sign": {"agree": 2, "disagree": 0}, "on_each_pair's_order": {"agree": 1, "disagree": 0}, "mean_difference": -8.15, "mean_absolute_difference_as_percent_of_the_mean_size": 6.9, "mean_absolute_difference_in_changes_between_members_as_percent_of_their_mean_size": 33.3}, "HSE06 against r²SCAN+rVV10": {"on_each_member's_sign": {"agree": 2, "disagree": 0}, "on_each_pair's_order": {"agree": 1, "disagree": 0}, "mean_difference": -69.0, "mean_absolute_difference_as_percent_of_the_mean_size": 38.0, "mean_absolute_difference_in_changes_between_members_as_percent_of_their_mean_size": 39.9}}}, {"quantity": "its energy over the compounds into which it could split, in meV per formula unit", "methods_and_checks": ["DFT in VASP at 0 K, in small ordered cells, from structures that the learned potential PET-MAD proposed. Each functional has its own relaxations, but for HSE06, which is on the r²SCAN+rVV10 structures. For such cells it has no check against measurements. A doped cell is one arrangement in one shape of cell, either of which can decide the sign of a change."], "members": [{"member": "Ca", "r²SCAN+rVV10": 43.9, "PBEsol": 42.7, "LDA": 44.0, "HSE06": 49.9}, {"member": "Mg", "r²SCAN+rVV10": 8.3, "PBEsol": 11.1, "LDA": 10.5, "HSE06": 14.8}], "agreement": {"margin": 1.5, "all methods": {"on_each_member's_sign": {"agree": 2, "disagree": 0}, "on_each_pair's_order": {"agree": 1, "disagree": 0}}, "PBEsol against r²SCAN+rVV10": {"on_each_member's_sign": {"agree": 2, "disagree": 0}, "on_each_pair's_order": {"agree": 1, "disagree": 0}, "mean_difference": 0.8, "mean_absolute_difference_as_percent_of_the_mean_size": 7.7, "mean_absolute_difference_in_changes_between_members_as_percent_of_their_mean_size": 11.2}, "LDA against r²SCAN+rVV10": {"on_each_member's_sign": {"agree": 2, "disagree": 0}, "on_each_pair's_order": {"agree": 1, "disagree": 0}, "mean_difference": 1.15, "mean_absolute_difference_as_percent_of_the_mean_size": 4.4, "mean_absolute_difference_in_changes_between_members_as_percent_of_their_mean_size": 5.9}, "HSE06 against r²SCAN+rVV10": {"on_each_member's_sign": {"agree": 2, "disagree": 0}, "on_each_pair's_order": {"agree": 1, "disagree": 0}, "mean_difference": 6.25, "mean_absolute_difference_as_percent_of_the_mean_size": 23.9, "mean_absolute_difference_in_changes_between_members_as_percent_of_their_mean_size": 1.4}}}]}